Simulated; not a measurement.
{"series": "The head-to-tail 90° wall on (011), a twin that exchanges b and c, by the operation (a,c,b), moving so that each oxygen stays within its own tetrahedron of cations, in HfO₂, on its own relaxed lattice, with a defect at (0.25, 0.75, 0.75) of the non-polar parent's cell, in a supercell of 264 sites", "what_changes": "the defect", "about": "These values are gathered from the members' own records, and the series may have further members that aren't given here. A pair of members is compared in the methods that have both. The methods disagree on it if two put it in opposite orders, each by more than any stated margin, and it's otherwise too close to tell if one is within that margin. Signs are counted likewise. A percentage is null where the mean size is within the margin. Agreement between methods doesn't show that they're right.", "quantities": [{"quantity": "the defect's binding energy to the wall, in eV", "methods_and_checks": ["Plane-wave PAW DFT at 0 K in the DFT code. The structures are r²SCAN+rVV10's, and the other methods are single points on those, scaled to their own lattices. No measured binding energy was found. In cells of 1.5 to 2.25 times the area, those of 54 cases in wurtzites changed on average by 7% of their mean size (one more took another form), three in PbTiO₃ by 27% and nine in HfO₂ by 23%."], "members": [{"member": "N in place of O, with a charge of −1", "note": "The potential steps by 0.10 V at the wall, and the periodic cell distorts that, which can move this charged defect's energies by about 0.05 eV. At 1 of its places the flat wall was no minimum, and all or part of it moved with no barrier.", "r²SCAN+rVV10": 0.13, "r²SCAN": 0.12, "PBEsol": 0.126, "LDA": 0.141, "HSE06": 0.145}, {"member": "a proton bound to O, with a charge of +1", "note": "The potential steps by 0.10 V at the wall, and the periodic cell distorts that, which can move this charged defect's energies by about 0.05 eV. At 2 of its places the flat wall was no minimum, and all or part of it moved with no barrier. At its lowest place the wall is partway through a step. Holding it there costs more for a larger area, so the binding depends on the defects' spacing.", "r²SCAN+rVV10": 0.294, "r²SCAN": 0.271, "PBEsol": 0.299, "LDA": 0.339, "HSE06": 0.266}, {"member": "a vacancy of O, neutral", "note": "At 2 of its places the flat wall was no minimum, and all or part of it moved with no barrier.", "r²SCAN+rVV10": 0.271, "r²SCAN": 0.26, "PBEsol": 0.25, "LDA": 0.262, "HSE06": 0.253}, {"member": "a vacancy of O, with a charge of +2", "note": "The potential steps by 0.10 V at the wall, and the periodic cell distorts that, which can move this charged defect's energies by about 0.10 eV. From 1 of its places the wall left the range, or distant rows reversed, with a fall below the lowest place that counts. At 2 of its places the flat wall was no minimum, and all or part of it moved with no barrier.", "r²SCAN+rVV10": 0.872, "r²SCAN": 0.809, "PBEsol": 0.801, "LDA": 0.869, "HSE06": 0.795}], "agreement": {"margin": 0.02, "all methods": {"on_each_member's_sign": {"agree": 4, "disagree": 0}, "on_each_pair's_order": {"agree": 5, "disagree": 0, "too_close_to_tell": 1}}, "r²SCAN against r²SCAN+rVV10": {"on_each_member's_sign": {"agree": 4, "disagree": 0}, "on_each_pair's_order": {"agree": 5, "disagree": 0, "too_close_to_tell": 1}, "mean_difference": -0.0267, "mean_absolute_difference_as_percent_of_the_mean_size": 6.8, "mean_absolute_difference_in_changes_between_members_as_percent_of_their_mean_size": 7.6}, "PBEsol against r²SCAN+rVV10": {"on_each_member's_sign": {"agree": 4, "disagree": 0}, "on_each_pair's_order": {"agree": 6, "disagree": 0}, "mean_difference": -0.0227, "mean_absolute_difference_as_percent_of_the_mean_size": 6.4, "mean_absolute_difference_in_changes_between_members_as_percent_of_their_mean_size": 10.9}, "LDA against r²SCAN+rVV10": {"on_each_member's_sign": {"agree": 4, "disagree": 0}, "on_each_pair's_order": {"agree": 6, "disagree": 0}, "mean_difference": 0.011, "mean_absolute_difference_as_percent_of_the_mean_size": 4.3, "mean_absolute_difference_in_changes_between_members_as_percent_of_their_mean_size": 7.8}, "HSE06 against r²SCAN+rVV10": {"on_each_member's_sign": {"agree": 4, "disagree": 0}, "on_each_pair's_order": {"agree": 5, "disagree": 0, "too_close_to_tell": 1}, "mean_difference": -0.027, "mean_absolute_difference_as_percent_of_the_mean_size": 8.8, "mean_absolute_difference_in_changes_between_members_as_percent_of_their_mean_size": 12.7}}}, {"quantity": "the highest climb to pass the defect, in the harder direction, less the clean wall's barrier, in eV", "methods_and_checks": ["Plane-wave PAW DFT at 0 K in the DFT code. The structures are r²SCAN+rVV10's, and the other methods are single points on those, scaled to their own lattices. These barriers are for a periodic cell, and none has been checked against a measurement. In AlN eight defects' effects on one changed by 100% of their mean size, on average, in a cell of twice the area."], "members": [{"member": "N in place of O, with a charge of −1", "note": "The potential steps by 0.10 V at the wall, and the periodic cell distorts that, which can move this charged defect's energies by about 0.05 eV. At 1 of its places the flat wall was no minimum, and all or part of it moved with no barrier. Switching carries the defect along, and a wall that leaves it behind wasn't calculated.", "r²SCAN+rVV10": 0.176, "r²SCAN": 0.16, "PBEsol": 0.167, "LDA": 0.182, "HSE06": 0.181}, {"member": "a proton bound to O, with a charge of +1", "note": "The potential steps by 0.10 V at the wall, and the periodic cell distorts that, which can move this charged defect's energies by about 0.05 eV. At 2 of its places the flat wall was no minimum, and all or part of it moved with no barrier. At its lowest place the wall is partway through a step. Holding it there costs more for a larger area, so the binding depends on the defects' spacing. Switching carries the defect along, and a wall that leaves it behind wasn't calculated.", "r²SCAN+rVV10": 0.595, "r²SCAN": 0.571, "PBEsol": 0.535, "LDA": 0.556, "HSE06": 0.556}, {"member": "a vacancy of O, neutral", "note": "At 2 of its places the flat wall was no minimum, and all or part of it moved with no barrier. Switching carries the defect along, and a wall that leaves it behind wasn't calculated.", "r²SCAN+rVV10": 0.272, "r²SCAN": 0.262, "PBEsol": 0.252, "LDA": 0.264, "HSE06": 0.253}], "agreement": {"margin": 0.02, "all methods": {"on_each_member's_sign": {"agree": 3, "disagree": 0}, "on_each_pair's_order": {"agree": 3, "disagree": 0}}, "r²SCAN against r²SCAN+rVV10": {"on_each_member's_sign": {"agree": 3, "disagree": 0}, "on_each_pair's_order": {"agree": 3, "disagree": 0}, "mean_difference": -0.0167, "mean_absolute_difference_as_percent_of_the_mean_size": 4.8, "mean_absolute_difference_in_changes_between_members_as_percent_of_their_mean_size": 3.3}, "PBEsol against r²SCAN+rVV10": {"on_each_member's_sign": {"agree": 3, "disagree": 0}, "on_each_pair's_order": {"agree": 3, "disagree": 0}, "mean_difference": -0.0297, "mean_absolute_difference_as_percent_of_the_mean_size": 8.5, "mean_absolute_difference_in_changes_between_members_as_percent_of_their_mean_size": 12.2}, "LDA against r²SCAN+rVV10": {"on_each_member's_sign": {"agree": 3, "disagree": 0}, "on_each_pair's_order": {"agree": 3, "disagree": 0}, "mean_difference": -0.0137, "mean_absolute_difference_as_percent_of_the_mean_size": 5.1, "mean_absolute_difference_in_changes_between_members_as_percent_of_their_mean_size": 10.7}, "HSE06 against r²SCAN+rVV10": {"on_each_member's_sign": {"agree": 3, "disagree": 0}, "on_each_pair's_order": {"agree": 3, "disagree": 0}, "mean_difference": -0.0177, "mean_absolute_difference_as_percent_of_the_mean_size": 6.0, "mean_absolute_difference_in_changes_between_members_as_percent_of_their_mean_size": 10.5}}}]}